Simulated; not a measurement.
{"series": "Core-level shifts of the host's atoms around a guest on a site of Mg next to F on a site of O in rock-salt MgO", "what_changes": "the guest and the charge, and with them at times the shape or the kind of site", "about": "These values are gathered from the members' own records, and the series may have further members that aren't given here. A pair of members is compared in the methods that have both. The methods disagree on it if two put it in opposite orders, each by more than any stated margin, and it's otherwise too close to tell if one is within that margin. Signs are counted likewise. A percentage is null where the mean size is within the margin. Agreement between methods doesn't show that they're right.", "quantities": [{"quantity": "the O 1s shift of any O that is bonded to H, or else of the defect's own O, or else of the one whose bonds it changes most, or if our count of bonds finds none, of the one within 5.5 Å that has the largest initial-state shift, against its own site in the perfect crystal (or, if it's on none, the mean of the sites), in eV", "methods_and_checks": ["Each is a ΔSCF shift in VASP, with a whole core hole, on r²SCAN's structure in a cell of 160 sites, and is positive for a higher binding energy. A small v is a vacancy. This method missed its lab check: r²SCAN's shifts of hosts' atoms were a mean 56% off those measured for the same bonds at surfaces, at interfaces and in films, mostly too large at charged defects and too small at neutral ones, and its shifts of guests were 89% off. That of Si–H in silicon had the wrong sign, and no metal's line was checked."], "members": [{"member": "Al_Mg–F_O(0)", "note": "The O is on or near a site of its own, 1.9 Å from the nearest part of the defect, and has 1 Al at 1.92 Å and 5 Mg at 2.14 to 2.24 Å.", "r²SCAN": 0.45, "HSE06": 0.44, "PBEsol": 0.43}, {"member": "B_Mg–F_O(+2)", "note": "The O is on or near a site of its own, 1.4 Å from the nearest part of the defect, and has 1 B at 1.41 Å and 4 Mg at 2.19 to 2.24 Å.", "r²SCAN": 2.78, "HSE06": 2.78, "PBEsol": 2.64}, {"member": "B_Mg–F_O(0)", "note": "The O is on or near a site of its own, 1.5 Å from the nearest part of the defect, and has 1 B at 1.46 Å and 5 Mg at 2.06 to 2.33 Å. Another O's initial-state shift in r²SCAN is the other way, -0.81 eV against this one's +1.34.", "r²SCAN": 1.2, "HSE06": 1.23, "PBEsol": 1.2}], "agreement": {"margin": 0.1, "all methods": {"on_each_member's_sign": {"agree": 3, "disagree": 0}, "on_each_pair's_order": {"agree": 3, "disagree": 0}}, "HSE06 against r²SCAN": {"on_each_member's_sign": {"agree": 3, "disagree": 0}, "on_each_pair's_order": {"agree": 3, "disagree": 0}, "mean_difference": 0.00667, "mean_absolute_difference_as_percent_of_the_mean_size": 0.9, "mean_absolute_difference_in_changes_between_members_as_percent_of_their_mean_size": 1.7}, "PBEsol against r²SCAN": {"on_each_member's_sign": {"agree": 3, "disagree": 0}, "on_each_pair's_order": {"agree": 3, "disagree": 0}, "mean_difference": -0.0533, "mean_absolute_difference_as_percent_of_the_mean_size": 3.6, "mean_absolute_difference_in_changes_between_members_as_percent_of_their_mean_size": 6.0}}}]}